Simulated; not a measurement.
{"reaction": "Sc(C2H5)2Cl + Zn(C2H5)2 → Sc(C2H5)3 + Zn(C2H5)Cl", "what": "Exchange of ligands in the gas: Cl on Sc changes places with C2H5 on the Zn of Zn(C2H5)2.", "about": "One reaction of two uncharged molecules in the gas. The first is a precursor for atomic layer or chemical vapour deposition, a fragment of one or the product of its earlier exchanges, and the other a co-reactant, etchant, by-product or radical that it may meet. Such reactions run where doses overlap, and are only analogues of those on a surface. The reaction was listed by rule, so the same pair may react faster in another way, and its molecules may never have been made. Each is taken as a monomer, though some, such as BH3 and many of Al's, dimerise. Formulas show which atoms are joined, and no multiple bonds.", "method": {"program": "PySCF 2.15.1, in Gaussian basis sets with density fitting. Elements beyond Kr have scalar-relativistic core potentials, and lighter ones no relativity.", "search": "The learned potential OrbMol-v2 searched each molecule's shapes, conformers and spins. It sought the path from random guesses with the bonds half made, and by drawing the free molecules together, and followed each saddle down on both sides. Isomers of one complex are taken to interconvert freely.", "structures": "The lowest few forms of each molecule and the lowest path's saddles were relaxed in ωB97X-D3(BJ), in def2-TZVP with def2-SVP on C and H. So were that path's intermediates, and the reactants' complex and the deepest one where the potential binds them by over 34 kJ/mol, in one whole spin. That functional also gave the harmonic vibrations (by finite differences), the dipoles, the Mayer bond orders and the Hirshfeld charges, whose free atoms are spherical, spin-restricted Hartree–Fock ones.", "energies": "Single points on those structures in def2-TZVPD, with no counterpoise correction. ωB97M-V is the main method, and each molecule has the spin that is lowest in it. Open shells are unrestricted, and so is a singlet saddle, pair's complex or molecule with a partly filled d shell, where ωB97X-D3(BJ) finds that lower. Those states were tested for stability only in that functional, from which the others start. The d⁰ molecules of Cr, Ru and Os were tested too, unless a doubt says otherwise, but are taken as open shells only where all four functionals prefer that by 8 kJ/mol or more, since exact exchange favours it. Other singlet molecules are restricted and untested. r²SCAN has no exact exchange, and usually puts barriers too low. Spin–orbit coupling is left out, but for the levels of free O, OH and halogen atoms, which are from separate first-order PBE0 runs in our DFT code.", "CCSD(T)": "On restricted Hartree–Fock orbitals with a frozen core, in def2-TZVPP, plus MP2's change on going to def2-QZVPP. It isn't extrapolated to a complete basis. Transition metals' outer s and p shells, and the d shells of Ga to Br and In to I, are correlated in these valence bases with no counterpoise correction, which overbinds their saddles and complexes (by up to 26 kJ/mol, or 39%, in a few tests in MP2).", "thermal_terms": "Ideal gases at 1 bar, of rigid rotors with unscaled harmonic vibrations, each in one conformer. The entropy of modes under about 100 cm⁻¹ is damped by Grimme's formula. All the methods share these terms.", "rates": "Transition-state theory from the free reactants over each saddle, with Eckart's tunnelling. That is in series with their meeting, as hard spheres 5 Å across, and with the products' parting, by detailed balance with such a meeting (or for a single product, with its falling apart at kT/h). They're forward rates, in the limit of high pressure, with any complex in a steady state. An error of 10 kJ/mol changes one eightfold at 300 °C. The shared entropies' error can be tenfold too, and isn't in the spread."}, "known_errors": ["Against measurements on small molecules, ωB97M-V missed three of our five marks. Its reaction enthalpies are off by 7 kJ/mol on average (8%) in 27 cases with no transition metal, which passed, and by 20 (24%) in 14 with one, which missed. Its 16 rates of abstraction are off threefold on average, which passed. Its 12 other rates are off twentyfold, and their changes between like cases by 106%, which missed. The worst are its only two of transition metals: Ti(NMe2)4 with NH3 is ten million times too slow, for no known reason, and Fe(CO)4 with H2, which changes spin, 20,000 times too fast. Its 20 activation energies are off by 7 kJ/mol (42%), which missed. In that order CCSD(T), which lacks that Ti case, is off by 6%, 16%, elevenfold, eightfold and 21%. Four more cases have no calculated rate. Nearly all the rates are of silanes and germanes, and none is of Mo, W, Ru, Rh or Ir, nor of an exchange between centres, a silylation, an addition to an oxo or a transfer of O.", "In 47 random cases with a rate, most of them small, a separate search from other random starts gave one over ten times higher in 1 (2%), by 300,000 times, and over ten times lower in 2.", "DFT refines only the potential's lowest saddle for a stage, unless that fails. "], "molecules": {"Sc(C2H5)2Cl": {"spin": "singlet", "reacting_bonds": ["Sc–Cl 2.34 Å, order 0.95"], "charges_e": ["Sc +0.55"], "dipole_D": 3.09, "symmetry_number": 2}, "Zn(C2H5)2": {"spin": "singlet", "reacting_bonds": ["Zn–C 1.96 Å, order 0.97"], "charges_e": ["Zn +0.48"], "dipole_D": 0.13, "symmetry_number": 2}, "Sc(C2H5)3": {"spin": "singlet", "reacting_bonds": ["Sc–C 2.17 Å, order 0.93"], "charges_e": ["Sc +0.51"], "dipole_D": 0.93, "symmetry_number": 1}, "Zn(C2H5)Cl": {"spin": "singlet", "reacting_bonds": ["Zn–Cl 2.11 Å, order 1.02"], "charges_e": ["Zn +0.50"], "dipole_D": 2.61, "symmetry_number": 1}}, "reaction_enthalpy_at_298_K_kJ_mol": {"ωB97M-V": 77.8, "PW6B95-D3(BJ)": 75.9, "PBE0-D3(BJ)": 77.5, "r²SCAN-D4": 77.7, "CCSD(T)": 81.0, "range": "5.1 kJ/mol, 7% of their mean size", "signs": "agree"}, "of_which_zero_point_kJ_mol": -3.5, "reaction_entropy_at_298_K_J_mol_K": -1.1, "ωB97M-V_reaction_free_energy_at_1_bar_kJ_mol": {"100 °C": 77.9, "200 °C": 77.4, "300 °C": 76.8, "400 °C": 76.0}, "paths": [{"whole_spin": "singlet", "tries": 103, "path": "The lowest found. A lower one may exist.", "stages": [{"no_barrier": "On the potential the free products can fall together into the reactants' complex with no barrier. ωB97X-D3(BJ) single points at 26 places on that approach, from +4 to -230 kJ/mol over those molecules in their lowest spins, show none over 4 kJ/mol, though one between two of them wouldn't show, and that functional and basis tend to bind more than ωB97M-V does."}], "lowest_complexes_found": [{"what": "the reactants' complex", "enthalpy_over_the_free_reactants_at_298_K_kJ_mol": {"ωB97M-V": -103.7, "PW6B95-D3(BJ)": -110.6, "PBE0-D3(BJ)": -106.1, "r²SCAN-D4": -107.2, "range": "6.9 kJ/mol, 6% of their mean size", "signs": "agree"}, "entropy_at_298_K_J_mol_K": -207.1, "parting": ["Sc–Cl 2.36 Å, order 0.93", "Zn–C 2.18 Å, order 0.50"], "forming": ["Sc–C 2.27 Å, order 0.55", "Zn–Cl 2.82 Å, order 0.14"], "other_bonds_between_the_two": ["Sc–Zn 2.60 Å, order 0.15", "Sc–C 2.68 Å, order 0.17", "C–Zn 2.25 Å, order 0.40"], "charge_on_the_first_reactants_atoms_e": -0.1}]}], "rates": {"no_saddle": "The methods enter only by the reaction's free energy, so their agreement says nothing of the rate's error.", "°C": [100, 200, 300, 400], "log10_rate_constant_cm3_per_molecule_and_s": {"ωB97M-V": [-20.5, -18.1, -16.5, -15.3], "PW6B95-D3(BJ)": [-20.2, -17.8, -16.3, -15.2], "PBE0-D3(BJ)": [-20.4, -18.0, -16.4, -15.3], "r²SCAN-D4": [-20.5, -18.1, -16.5, -15.3], "CCSD(T)": [-20.9, -18.4, -16.8, -15.6], "range": [0.7, 0.6, 0.5, 0.4]}, "ωB97M-V_log10_chance_per_collision": [-10.9, -8.5, -7.0, -5.9], "ωB97M-V_limited_at_300_°C_by": "the products' parting, so this is only a ceiling, and the need to line up can make the real rate far lower"}, "run_times": ["search over shapes, conformers and spins, with the learned potential OrbMol-v2, 4 runs (9 to 22 atoms): 19 to 98 s each on 4 vCPUs (AMD EPYC, Intel Xeon).", "ωB97X-D3(BJ) relaxations and vibrations, and single points in four functionals, in PySCF, 3 runs (15 to 22 atoms): 303 to 1,649 s each on 8 vCPUs (AMD EPYC).", "ωB97X-D3(BJ) relaxations and vibrations, and single points in four functionals, in PySCF (9 atoms): 205 s on 4 vCPUs (AMD EPYC).", "search for a reaction's path, with the learned potential OrbMol-v2 (31 atoms): 1,303 s on 16 vCPUs (AMD EPYC).", "ωB97X-D3(BJ) single points along a path, in PySCF (31 atoms): 1,037 s on 16 vCPUs (Intel Xeon).", "ωB97X-D3(BJ) relaxation of a complex, its vibrations, and single points in four functionals, in PySCF (31 atoms): 7,862 s on 16 vCPUs (AMD EPYC).", "CCSD(T) in a triple-zeta basis, and MP2 in that and a quadruple-zeta one, in PySCF, 2 runs (15 to 16 atoms): 1,568 to 4,197 s each on 16 vCPUs (AMD EPYC).", "CCSD(T) in a triple-zeta basis, and MP2 in that and a quadruple-zeta one, in PySCF (22 atoms): 7,066 s on 32 vCPUs (AMD EPYC).", "CCSD(T) in a triple-zeta basis, and MP2 in that and a quadruple-zeta one, in PySCF (9 atoms): 350 s on 8 vCPUs (AMD EPYC)."]}